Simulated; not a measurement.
{"film": "amorphous Ga₂O₃", "defect": "one F in place of an O", "series": "F atoms in place of O in amorphous Ga₂O₃, from site to site", "method": "Plane-wave PAW DFT in our DFT code, at the one k-point (¼, ¼, ¼) and at the film's own fixed lattice. r²SCAN found the structures, with the middle of a smooth cutoff at 330 eV in the searches and then at 540 eV. HSE06, DD-PBE0 and HISS are single points at those structures, at 510 eV. DD-PBE0 has 1/ε∞ = 0.307 of exact exchange, by the film's calculated ε∞, and HISS is a double range-separated hybrid. An even number of electrons was relaxed without spin, and then tested for a lower magnetic state in r²SCAN, but not in the hybrids. \"HSE06, relaxed\" is no single point, but has each structure converged again in HSE06. At each charge DFT relaxed starting structures about the site. Where a first round of those gave a form of the wanted sort, with an even number of electrons, a learned potential proposed more. The lowest form of that sort was taken, which needn't be the lowest in the cell. Where hops were searched, it then settled, step by step, into any lower minimum that it reaches with its charge kept, either over less than 0.2 eV or, if that minimum is no hop away, by a way no higher than its lowest hop. The film wasn't annealed about it. At +1 it's the ion F⁻ at the chosen O's site, or within 2.5 Å of it. At −1, r²SCAN searched for a form that traps two further electrons on metals, of which one lies within 4.2 Å of that site or of the ion. Where there is none, or the level (+1/−1) lies over the conduction edge, it's a shallow donor as far as this search shows, and any such trap is at most metastable. Its starts had the ion at or beside its site, so that form and level are for an ion that has had no time to diffuse away. Parting into a neutral vacancy and a distant ion is often lower, and is estimated apart, where both were calculated. That adds the vacancy's formation energy to that of the added ion that is its cell's lowest in r²SCAN, with no interaction or barrier. Charge 0 wasn't searched, since all three traps of one electron that we tested gave it to the band in a larger cell. A hop moves the defect by over 1.5 Å, or changes which anions are bonded to each other. It keeps its charge all the way, and in r²SCAN has a barrier back of at least 0.15 eV. Ways on which the charge leaves for a band weren't aimed at, and don't count. A move of under 2.5 Å counts only if the ion both loses a metal and gains one. Changing places with an O was hardly searched. A hop may only cross the void that it's in, and leaving that can take several times as much, so the lowest doesn't show how mobile it is. Its hops were aimed at places between the film's atoms. Most leave its own site vacant, though an O may move in. Those by way of a second vacancy, which may be far lower, weren't searched. A hop's barrier is r²SCAN's highest saddle over the start, with no zero-point energy or correction for images. Where it has several, those within 0.1 eV of that one were tested too, and some lower ones, as where its prefactor is large. Its rate adds the waiting time over any of them that lengthens the wait by a quarter or more in some method. An untested one may still be the slowest. A rate is along that one way, and counts no time in any minimum but the start. A hop's end may fall further. A single hop may be undone, so these aren't the activation energies of diffusion. Climbing-image nudged elastic bands (NEBs) ran towards the likeliest neighbouring minima. A saddle was sought at each hump, and any that converged was relaxed down both sides, until saddles, or NEBs with no hump, joined the two ends, or a few rounds had run. The lowest hops found are given, with each sort of end in turn. Rates are from harmonic transition-state theory with quantum modes and no thermal expansion, times Skodje and Truhlar's tunnelling factor for a parabolic barrier. A prefactor is one saddle's rate divided by exp(−barrier/kT), so it includes the zero-point energy, which the barrier leaves out. Every method's rate has r²SCAN's prefactor, in which any other mode within 15 cm⁻¹ of zero counts as 15. The modes are the whole cell's, at the lower cutoff. Structures and charges are r²SCAN's. A way that was still unjoined after a few rounds of NEBs was dropped, unless those put it under every joined hop, in which case more were run. In, Ga and Zn count as bonded to O, F or N within 2.65, 2.35 and 2.5 Å, and to Cl within 0.35 more. Two anions are bonded within 2.1 Å, or 2.3 with Cl. A metal's count of O leaves out an added O₂. Its bond to O is broken or made if it passes that length by 0.15 Å on both sides.", "film's_making": "The film is modelled by 8 cubic, periodic and stoichiometric cells of 180 atoms, with no surface and no hydrogen of their own. A learned potential cooled each from a melt, at 10 K/ps from 1,900 to 700 K, at no pressure. r²SCAN relaxed the cells to zero pressure, though a cube keeps a shear stress of about 1 GPa, and aged them: it put a vacancy (neutral, and +2) or a proton at each O, or a hydride beside each metal atom, relaxed, undid that and relaxed again, and kept any form that was over 0.04 eV lower with no O–O or metal–metal bond. A wider search can still find lower ones. A sputtered or ALD film isn't made so, and its structure may differ.", "known_errors": "At 14 sites of seven such defects in two compositions, r²SCAN's search was repeated with about twice the starts and paths. Two, of F and Cl in an O's place, found lower starts and hadn't ended. Of the others' 14 lowest barriers, eight stayed within 0.05 eV, and six fell, by 3 to 23%, so a lower hop is often missed. Converged again in cells four times as large, in r²SCAN at the lower cutoff, 13 barriers moved by 0.06 eV (root mean square; 4% of their mean), and one of them by about 20%. Another, which moves 26 atoms, didn't converge there. At the same structures, 94 r²SCAN barriers, none of them O₂'s, differed in VASP by 0.05 eV (root mean square; 4% of their mean), and the oxide ion's by 9%. Against the RPA at the same structures, 131 barriers of F, Cl, N₂ and the oxide ion differed by 8% in r²SCAN, 4% in HSE06, 5% in DD-PBE0 and 14% in HISS (root mean squares, over their mean of 1.3 eV). These defects' prefactors weren't tested, and nor was the harmonic approximation.", "lab_check": "We know of no measured barrier or rate that is surely this defect's, so these values are unchecked.", "cell": {"atoms": "Ga72 O108", "side_Å": 12.96, "film's_density_g/cm³": 5.26}, "site": "cell 8, site 156 (Ga3), an O that was chosen at random, apart from its cell's others", "charges": [{"charge": "+1", "start": {"it_is": "a fluoride ion", "its_anions": [{"atom": "F", "its_metals_(and_how_many_O_each_has)": "Ga at 1.93 Å (3 O), Ga at 2.20 Å (4 O)", "Bader_charge_e": -0.81}]}, "search": "18 relaxations at neighbouring places, 13 NEBs and 13 saddles, some of which may be the same", "hops": [{"hop": "F moves to another place", "its_move_Å": 2.95, "its_metals": {"kept": "none", "lost": "Ga2", "gained": "Ga2"}, "from_its_site_at_the_start_and_the_end_Å": [0.1, 3.0], "an_O_ends_within_1_Å_of_where_it_was": false, "saddles_on_the_way": 1, "film's_change": {"furthest_move": "F by 2.95 Å", "move_over_0.5_Å": "1 F, 3 O and 1 Ga", "bonds_broken": "2 Ga–O", "bonds_made": "3 Ga–O"}, "saddle": {"its_unstable_mode_moves_most": "F", "its_anions": [{"atom": "F", "its_metals_(and_how_many_O_each_has)": "Ga at 2.00 Å (4 O), Ga at 2.20 Å (4 O), Ga at 2.32 Å (4 O)", "Bader_charge_e": -0.81}], "atoms_within_3.5_Å_of_the_moving_F_xyz": "F 0.00 0.00 0.00; Ga -1.90 -0.61 0.01; Ga 1.00 0.51 1.89; Ga 0.20 2.27 -0.43; O -0.87 -1.57 -1.53; O 0.04 1.98 1.37; O 2.49 0.16 0.80; O -2.03 -0.14 1.77; O 1.03 -1.34 2.30; O -2.60 0.83 -0.84; O 0.74 1.89 -2.17; Ga 0.38 -2.80 -1.05; Ga 0.82 0.33 -3.11; O 1.82 -2.77 0.07; Ga 2.61 -1.63 1.29; Ga -1.55 1.90 2.34", "imaginary_wavenumber_cm⁻¹": 123}, "end": {"it_is": "a fluoride ion", "its_anions": [{"atom": "F", "its_metals_(and_how_many_O_each_has)": "Ga at 1.93 Å (4 O), Ga at 2.00 Å (4 O)", "Bader_charge_e": -0.78}]}, "end_over_the_start_eV": {"r²SCAN": 0.94, "HSE06": 0.93, "DD-PBE0": 0.9, "HISS": 0.88, "HSE06, relaxed": 0.93}, "barrier_eV": {"r²SCAN": 2.2, "HSE06": 2.21, "DD-PBE0": 2.21, "HISS": 2.21, "HSE06, relaxed": 2.21}, "barrier's_range_across_methods": {"eV": 0.01, "percent_of_their_mean": 0}, "zero-point_change_eV": 0.0, "rates": {"100 °C": {"prefactor_THz": 16.0, "log10_of_the_rate_per_second": {"r²SCAN": -16.6, "HSE06": -16.7, "DD-PBE0": -16.7, "HISS": -16.6, "HSE06, relaxed": -16.7}, "range_in_decades": 0.1}, "250 °C": {"prefactor_THz": 18.0, "log10_of_the_rate_per_second": {"r²SCAN": -8.0, "HSE06": -8.1, "DD-PBE0": -8.1, "HISS": -8.0, "HSE06, relaxed": -8.1}, "range_in_decades": 0.1}, "400 °C": {"prefactor_THz": 19.0, "log10_of_the_rate_per_second": {"r²SCAN": -3.2, "HSE06": -3.3, "DD-PBE0": -3.3, "HISS": -3.3, "HSE06, relaxed": -3.3}, "range_in_decades": 0.1}}}], "barriers_of_the_other_hops_that_were_found,_in_r²SCAN_at_the_lower_cutoff_eV": [2.24, 2.57, 3.11, 3.51], "notes": ["r²SCAN's search also met a minimum 0.29 eV under the start, with the defect 2.7 Å away and 2 of the atoms moved by over 0.5 Å."]}], "note_on_the_runs": "A run of rough relaxations has up to four, with the time of all and the steps of the longest.", "run_times": ["rough r²SCAN relaxations of a search, in our DFT code, 5 runs (180 atoms): 823 to 2,250 s each on 4 vCPUs (AMD EPYC, Intel Xeon).", "rough r²SCAN bands, with their saddles and descents, in our DFT code, 13 runs (180 atoms): 288 to 3,079 s each on 4 vCPUs (AMD EPYC, AMD EPYC 9755, Intel Xeon).", "r²SCAN saddle search and single point, in our DFT code (180 atoms): 364 s on 8 vCPUs (AMD EPYC 9755).", "single points in HSE06, DD-PBE0, HISS, with the search for lower states, in our DFT code, 2 runs (180 atoms): 759 to 811 s each on 16 vCPUs (AMD EPYC).", "HSE06 saddle search and single point, in our DFT code (180 atoms): 832 s on 16 vCPUs (AMD EPYC).", "r²SCAN relaxation and single point, in our DFT code (180 atoms): 252 s on 8 vCPUs (AMD EPYC 9755).", "HSE06 relaxation and single point, in our DFT code (180 atoms): 409 s on 16 vCPUs (AMD EPYC).", "the whole cell's rough r²SCAN force constants, by finite differences, in our DFT code, 2 runs (180 atoms): 223 to 229 s each on one H100."]}